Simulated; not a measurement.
{"formula": "Sc2AsTe", "space_group": "P6_3/mmc", "property": "orbital make-up of the electronic states", "method": {"name": "r²SCAN, with Löwdin's projections of the states", "program": "our DFT code", "known_error": "In our tests on 61 crystals, our DFT code and VASP agreed within 0.05 eV on a centre and 1 point on a share nine times in ten, but another choice of orbitals often changes a share by 10 to 60% of itself, and typically moves a centre by 0.1 eV, or by 0.3 for an early metal's d and 0.7 for a metal's p."}, "notes": ["Our DFT code projects the states on free atoms' orbitals, made orthogonal by Löwdin's method, and our own script averages over energy, so counts and shares are approximate.", "A shell's centre is the mean energy of the middle 80% of its filled states, over all its element's atoms, and its marks are the means around their 10% and 90% points. Its count includes its share of the bonds, so a formally empty shell has one too.", "Energies are from the Fermi level, and states are counted down to −17 eV. A shell may have gaps between its marks, so its centre is a mean and needn't be a level. Weight in a distant band can pull a mark far out, and the centre too.", "Densities of states are of both spins, and are converged to about 5%, except beside narrow peaks and in dips. Those at the Fermi level are averaged over about 0.1 eV, so beside a steep edge they take in its tail.", "The rest of the states lies in shells that aren't named, such as most elements' outer s, or in no orbital, as between the atoms. Most metals' empty p shells aren't projected on, so their neighbours' counts and shares take in part of that weight.", "The d shell of Sc is wide enough to take in part of the neighbours' states, so its weight in the filled states and at the Fermi level can be too high.", "These states are calculated without spin–orbit coupling, which would split Te 5p."], "caution": "The crystal's structure or ground state is in some doubt; see the notes after the results.", "structure": {"cell": {"a": 3.976, "c": 13.342}, "sites": [["Sc", "4f", "1/3", "2/3", 0.6075], ["As", "2a", 0, 0, 0], ["Te", "2c", "1/3", "2/3", 0.25]], "relaxed_in": "r²SCAN", "starting_structure": "a guess, made by putting other elements into another crystal's structure, and relaxing or resizing it with learned potentials"}, "values": {"filled_shells": {"Sc 3d": {"electrons_per_atom": 1.9, "centre_eV": -2.8, "lower_mark_eV": null, "upper_mark_eV": -0.2}, "As 4s": {"electrons_per_atom": 1.6, "centre_eV": -11.47, "lower_mark_eV": -11.9, "upper_mark_eV": -10.8}, "As 4p": {"electrons_per_atom": 4.1, "centre_eV": -3.39, "lower_mark_eV": -5.1, "upper_mark_eV": -2.4}, "Te 5s": {"electrons_per_atom": 1.7, "centre_eV": -12.28, "lower_mark_eV": -12.9, "upper_mark_eV": -11.2}, "Te 5p": {"electrons_per_atom": 4.7, "centre_eV": -3.91, "lower_mark_eV": -5.4, "upper_mark_eV": -2.4}}, "states_at_the_fermi_level_per_eV_per_atom": 0.54, "mean_states_per_eV_per_atom_in_ranges_from_the_fermi_level": {"−1.5 to 0 eV": 0.18, "−0.3 to 0 eV": 0.44, "0 to 0.3 eV": 0.61, "0 to 1.5 eV": 0.75}, "shares_at_the_fermi_level_percent": {"Sc 3d": 89, "Te 5p": 2, "As 4p": 2, "the rest": 6}, "states_at_the_fermi_level_per_eV_per_atom_of_its_element": {"Sc 3d": 0.97, "As 4s": 0.002, "As 4p": 0.04, "Te 5s": 0.003, "Te 5p": 0.052}}, "ground_state": {"method": "r²SCAN", "program": "our DFT code", "energy_above_hull_meV_per_atom": 0, "magnetic_order": "none"}, "notes_on_the_results": {"notes": ["Part of Sc 3d lies far down, among the s bands, which pull its lower mark down to −7.5 eV, so that isn't given as a value.", "Within 1.5 eV of the Fermi level the density of states, per eV and atom and averaged over about 0.1 eV, is highest (1.53) at +1.45 eV. Within 1.5 eV of the Fermi level it is lowest (0.026) at −1.05 eV.", "The remaining notes are on the crystal's structure and ground state.", "Learned potentials relaxed some other structures of this formula and put them higher, and DFT didn't calculate them, so one may still be lower."]}, "run_times": {"this_property": ["Our DFT code, r²SCAN single point with density of states (8 atoms, 300 k-points, 1,805-point k-mesh for the density of states): 27 s on 4 vCPUs (AMD EPYC)."]}}